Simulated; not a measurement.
{"material": "I-42m Cu₂HgSiTe₄(001) on Pbcm CaNb₂O₄(100)", "family": "junctions of semiconductors and insulators", "design": {"substrate": "CaNb2O4", "film": "Cu2HgSiTe4", "fit": 1}, "method": "One abrupt interface between two stoichiometric slabs in vacuum, at 0 K, with the film strained to the substrate. Indices are on the axes of each space group's standard setting. Each crystal was relaxed beforehand in r²SCAN+rVV10 in VASP. The learned potential PET-MAD ranked its faces and endings, and with D3 chose the arrangement, and but for magnetic metals and some other magnets set the film's thinning and inner displacements and each slab's far face, which DFT holds as they are. r²SCAN+rVV10 in our DFT code (PAW, 480 eV, dipole correction) relaxed up to 6 Å on each side of the interface, and the same atoms of each slab alone, for up to three pairs of endings. The values are those of the pair with the highest work of separation less the cost of its two cuts, which is the potential's less what the bare slabs gain in DFT. Band edges are those of the unstrained bulk crystals in HSE06, plus any spin–orbit shift from r²SCAN in VASP, lined up by the atoms' potentials in each slab's middle, and followed to the interface along any field there.", "check_against_measurements": {"summary": "The valence offsets were compared with published measurements on 103 pairs, whatever face was measured, and the conduction offsets on 40, many of them derived from measured gaps. They were 0.91 and 0.93 eV off (root mean square). Half of the valence offsets were within 0.38 eV, but 19 missed by over 1 eV, and the worst by 3.9 eV. Sorted afterwards, those with a face that is said to be made neutral by a partly filled plane, or with a warning of a field, did no better than predicting no change, and those with a gap of over 6 eV were about 1.2 eV off. The work and the dipole are unchecked. About a fifth of the library was added after this comparison: most of its magnets, ordered alloys and semimetals, every crystal of over 24 atoms, and those with Pr, Nd or a noble gas.", "properties": {"valence offset": {"bar": "missed, with a mean error in a change of 0.92 eV, against a bar of 0.35 and 1.76 for predicting no change", "least_change_taken_as_resolved": "0.95 eV"}, "conduction offset": {"bar": "missed, with a mean error in a change of 0.70 eV, against a bar of 0.35 and 1.42 for predicting no change", "least_change_taken_as_resolved": "0.95 eV"}}}, "warnings": ["Spin–orbit coupling may close or invert Cu₂HgSiTe₄'s gap, which these edges don't allow for, so they may be out by a few tenths of an eV.", "Only those faces of CaNb₂O₄ that have small cells were tried, so it may have one of lower energy.", "Nothing tests how far the two crystals would react in time, or whether this interface could be grown. Other faces, endings or oxygen contents can give very different values."], "caution": "Some of these results are doubtful; see the notes after them.", "substrate": {"formula": "CaNb2O4", "space_group": "Pbcm", "lattice_lengths_A": [5.048, 11.88, 5.831], "face": "(100)", "cells_in_the_ending": 1, "outer_planes_before_relaxing": "Nb₂, O₄ at 0.8 Å, Ca₂Nb₂ at 2.4 Å (the cut goes through a plane of O₈, and leaves it partly filled, with O₄)", "on_the_relaxed_bare_face": "each element's outermost atom lies at a depth of 0.0 Å for Nb, 0.7 Å for O and 2.3 Å for Ca", "hse06_gap_eV": 2.09, "r2scan_rvv10_gap_without_spin_orbit_coupling_eV": 1.5, "spin_orbit_coupling_included": true, "bare_ionisation_energy_eV": 4.18, "bare_electron_affinity_eV": 2.08}, "film": {"formula": "Cu2HgSiTe4", "space_group": "I-42m", "lattice_lengths_A": [6.121, 6.121, 11.793], "face": "(001)", "cells_in_the_ending": 1, "outer_planes_before_relaxing": "Cu, Te₂ at 1.4 Å, HgSi at 2.9 Å (the cut goes through a plane of Cu₂, and leaves it partly filled, with Cu)", "on_the_relaxed_bare_face": "each element's outermost atom lies at a depth of 0.0 Å for Te, 1.0 Å for Cu, 1.6 Å for Hg and 1.7 Å for Si", "note": "The lattice lengths are the unstrained crystal's, and the bare levels the strained film's.", "hse06_gap_eV": 0.69, "r2scan_rvv10_gap_without_spin_orbit_coupling_eV": 0.3, "spin_orbit_coupling_included": true, "bare_ionisation_energy_eV": 4.97, "bare_electron_affinity_eV": 4.28}, "fit": "2 cells of Cu₂HgSiTe₄(001) on 1 of CaNb₂O₄(100), with [010] along [001], in 69.3 Å² and 204 atoms; the film is strained by −3.0% and −4.8% in the plane and +5.1% along its normal", "values": {"valence_offset_eV": -0.08, "conduction_offset_eV": -1.48, "work_of_separation_J_per_m2": 1.13, "shortest_distance_across_A": 2.67, "interface_dipole_eV": 0.71, "alignment": "between types I and II, as the two valence edges are nearly level"}, "standard_errors": {"valence_offset_eV": 0.07, "conduction_offset_eV": 0.07, "interface_dipole_eV": 0.07}, "definitions": {"valence_offset_eV": "The film's valence edge less the substrate's.", "conduction_offset_eV": "The film's conduction edge less the substrate's.", "work_of_separation_J_per_m2": "The energy to part the interface into two relaxed slabs, with the film still strained.", "shortest_distance_across_A": "The shortest distance between an atom of the substrate and one of the film.", "interface_dipole_eV": "How far joining raises the film's levels against the substrate's, from where a common vacuum level puts them.", "standard_errors": "Rough allowances for tied endings, a field in a slab, charge in r²SCAN's bands or a semimetal's gap on the k-mesh. They aren't statistical, and leave out the method's own error."}, "search": ["the learned potential PET-MAD, with D3's dispersion, relaxed 32 placings of 2 pairs of endings, and has a work of separation of 0.96 J/m² for this one", "CaNb₂O₄ ends, before relaxing and in one cell of its face, in Nb₂, O₄ at 0.8 Å, Ca₂Nb₂ at 2.4 Å (the cut goes through a plane of O₈, and leaves it partly filled, with O₄)", "Cu₂HgSiTe₄ ends, before relaxing and in one cell of its face, in Cu, Te₂ at 1.4 Å, HgSi at 2.9 Å (the cut goes through a plane of Cu₂, and leaves it partly filled, with Cu)"], "other_endings": ["in the same DFT with CaNb₂O₄ ending in Nb₂, O₄ at 0.8 Å, Ca₂ at 1.8 Å, Nb₂ at 2.5 Å (the cut goes through a plane of O₈, and leaves it partly filled, with O₄), which ranks 0.29 J/m² behind: valence offset −0.36 eV, conduction offset −1.75 eV, dipole +1.31 eV and work of separation 1.06 J/m², with a bare ionisation energy of 3.31 eV for CaNb₂O₄ and Cu–Nb nearest across (its joined cell's furthest atom, of Cu, moved 2.58 Å; less sure, for a field in a slab, charge in r²SCAN's own bands, states deep in a bare slab's gap, a rearranged joined cell and a rearranged bare slab)"], "bonding": "shortest distance across 2.67 Å (Cu–Nb, the film's atom first); contacts within 1.17 times their covalent radii and 0.7 Å of both atoms' shortest: Cu–Nb 2.9 per nm² at 2.67–2.87 Å, Te–Nb 4.3 per nm² at 2.86–3.03 Å, Te–Ca 1.4 per nm² at 3.12 Å", "structure": {"cell_A": [[5.831, 0.0, 0.0], [0.0, 11.88, 0.0], [0.0, 0.0, 64.0]], "symbols": "Nb Nb O O O O Ca Ca Nb Nb O O O O O O O O Nb Nb Ca Ca Nb Nb O O O O O O O O Nb Nb Ca Ca Nb Nb O O O O O O O O Nb Nb Ca Ca Nb Nb O O O O O O O O Nb Nb Ca Ca Nb Nb O O O O O O O O Nb Nb Ca Ca Nb Nb O O O O O O O O Nb Nb Ca Ca Nb Nb O O O O O O O O Nb Nb Ca Ca Nb Nb O O O O O O O O Nb Nb Ca Ca Nb Nb O O O O O O O O Nb Nb Ca Ca O O O O Nb Nb Cu Te Te Hg Si Te Te Cu Cu Te Te Hg Si Te Te Cu Cu Te Te Hg Si Te Te Cu Cu Te Te Hg Si Te Te Cu Cu Te Te Hg Si Te Te Cu Cu Te Te Hg Si Te Te Cu Cu Te Te Hg Si Te Te Cu Cu Te Te Hg Si Te Te Cu", "substrate_atoms": 140, "positions_from_the_learned_potential_A": [[0.0, 8.91, 6.84], [2.92, 8.91, 6.84], [4.37, 7.62, 7.48], [1.46, 10.2, 7.48], [4.37, 10.25, 7.5], [1.46, 7.57, 7.5], [4.37, 0.11, 9.16], [1.46, 5.83, 9.15], [4.37, 8.88, 9.22], [1.46, 8.94, 9.22], [2.9, 1.63, 10.06], [0.01, 1.63, 10.06], [2.92, 4.32, 10.06], [5.82, 4.31, 10.06], [2.94, 10.24, 10.05], [5.81, 10.24, 10.05], [2.89, 7.58, 10.04], [0.02, 7.58, 10.04], [1.46, 3.02, 10.83], [4.37, 2.92, 10.83], [1.46, 11.85, 10.99], [4.37, 5.97, 10.99], [5.83, 8.91, 11.76], [2.91, 8.91, 11.76], [1.46, 1.71, 12.48], [4.37, 4.23, 12.48], [1.46, 4.27, 12.49], [4.38, 1.67, 12.49], [4.37, 7.6, 12.58], [1.46, 10.22, 12.58], [4.37, 10.18, 12.6], [1.46, 7.64, 12.59], [0.0, 2.97, 13.32], [2.92, 2.97, 13.32], [4.37, 0.04, 14.09], [1.46, 5.9, 14.09], [4.37, 8.87, 14.26], [1.46, 8.95, 14.26], [2.89, 1.64, 15.02], [0.03, 1.64, 15.02], [2.94, 4.3, 15.02], [5.8, 4.3, 15.02], [2.94, 10.24, 15.1], [5.8, 10.24, 15.1], [2.89, 7.58, 15.1], [0.03, 7.58, 15.1], [1.46, 3.01, 15.86], [4.37, 2.93, 15.86], [1.46, 11.84, 16.03], [4.37, 5.98, 16.03], [0.0, 8.91, 16.8], [2.92, 8.91, 16.8], [1.46, 1.7, 17.52], [4.37, 4.24, 17.52], [1.46, 4.28, 17.55], [4.37, 1.66, 17.55], [4.37, 7.6, 17.62], [1.46, 10.22, 17.62], [4.37, 10.18, 17.65], [1.46, 7.64, 17.65], [0.0, 2.97, 18.37], [2.92, 2.97, 18.37], [4.37, 0.04, 19.14], [1.46, 5.9, 19.14], [4.37, 8.87, 19.3], [1.46, 8.95, 19.3], [2.89, 1.64, 20.07], [0.03, 1.64, 20.07], [2.94, 4.3, 20.07], [5.8, 4.3, 20.07], [2.94, 10.24, 20.15], [5.8, 10.24, 20.15], [2.89, 7.58, 20.15], [0.03, 7.58, 20.15], [1.46, 3.01, 20.91], [4.37, 2.93, 20.91], [1.46, 11.84, 21.07], [4.37, 5.98, 21.07], [0.0, 8.91, 21.85], [2.92, 8.91, 21.85], [1.46, 1.7, 22.56], [4.37, 4.24, 22.56], [1.46, 4.28, 22.6], [4.37, 1.66, 22.6], [4.37, 7.6, 22.67], [1.46, 10.22, 22.67], [4.37, 10.18, 22.7], [1.46, 7.64, 22.7], [0.0, 2.97, 23.42], [2.92, 2.97, 23.42], [4.37, 0.04, 24.19], [1.46, 5.9, 24.19], [4.37, 8.87, 24.35], [1.46, 8.95, 24.35], [2.89, 1.64, 25.12], [0.03, 1.64, 25.12], [2.94, 4.3, 25.12], [5.8, 4.3, 25.12], [2.94, 10.24, 25.2], [5.8, 10.24, 25.2], [2.89, 7.58, 25.2], [0.03, 7.58, 25.2], [1.46, 3.01, 25.96], [4.37, 2.93, 25.96], [1.46, 11.84, 26.12], [4.37, 5.98, 26.12], [0.0, 8.91, 26.89], [2.92, 8.91, 26.89], [1.46, 1.7, 27.61], [4.37, 4.24, 27.61], [1.46, 4.28, 27.62], [4.37, 1.66, 27.62], [4.38, 7.61, 27.72], [1.46, 10.2, 27.72], [4.37, 10.17, 27.74], [1.46, 7.65, 27.74], [0.0, 2.97, 28.44], [2.91, 2.97, 28.44], [4.38, 0.03, 29.24], [1.46, 5.91, 29.25], [4.38, 8.86, 29.4], [1.46, 8.96, 29.4], [2.89, 1.64, 30.13], [0.03, 1.64, 30.13], [2.93, 4.3, 30.15], [5.81, 4.3, 30.14], [2.93, 10.25, 30.16], [5.82, 10.25, 30.17], [2.91, 7.57, 30.17], [0.01, 7.57, 30.16], [1.46, 2.99, 30.97], [4.37, 2.94, 30.94], [1.46, 11.73, 31.18], [4.37, 6.09, 31.2], [1.46, 1.66, 32.63], [4.38, 4.22, 32.61], [1.44, 4.18, 32.64], [4.38, 1.7, 32.53], [5.8, 2.91, 33.42], [2.95, 2.93, 33.44], [2.54, 5.26, 57.16], [0.7, 0.84, 57.06], [4.4, 3.74, 57.06], [2.55, 2.29, 55.51], [5.46, 5.26, 55.34], [4.08, 0.69, 53.73], [1.01, 3.88, 53.73], [5.46, 2.29, 52.31], [2.54, 11.2, 52.28], [3.89, 3.64, 50.85], [1.19, 0.93, 50.86], [5.46, 5.25, 49.2], [2.54, 2.28, 49.19], [1.2, 3.64, 47.53], [3.89, 0.93, 47.53], [2.54, 5.26, 46.11], [5.46, 2.29, 46.08], [0.97, 0.67, 44.65], [4.11, 3.9, 44.66], [2.55, 2.28, 43.0], [5.46, 5.25, 42.99], [4.12, 0.67, 41.33], [0.98, 3.9, 41.33], [5.46, 2.29, 39.92], [2.54, 11.2, 39.88], [4.0, 3.72, 38.47], [1.12, 0.85, 38.57], [5.07, 5.92, 36.63], [2.57, 2.2, 37.08], [1.39, 3.91, 35.7], [3.78, 0.87, 35.33], [4.64, 3.37, 35.85], [2.54, 11.2, 57.16], [0.7, 6.78, 57.06], [4.4, 9.68, 57.06], [2.55, 8.23, 55.51], [5.46, 11.2, 55.34], [4.08, 6.63, 53.73], [1.01, 9.82, 53.73], [5.46, 8.23, 52.31], [2.54, 5.26, 52.28], [3.89, 9.58, 50.85], [1.19, 6.87, 50.86], [5.46, 11.19, 49.2], [2.54, 8.22, 49.19], [1.2, 9.58, 47.53], [3.89, 6.87, 47.53], [2.54, 11.2, 46.11], [5.46, 8.23, 46.08], [0.97, 6.61, 44.65], [4.11, 9.84, 44.66], [2.55, 8.22, 43.0], [5.46, 11.19, 42.99], [4.12, 6.61, 41.33], [0.98, 9.84, 41.33], [5.46, 8.23, 39.92], [2.54, 5.26, 39.88], [3.83, 9.54, 38.35], [1.18, 6.95, 38.33], [5.6, 11.04, 36.83], [2.39, 8.41, 36.53], [1.24, 9.96, 34.72], [3.35, 6.89, 34.66], [5.24, 8.39, 34.46]], "relaxed_positions_A": [[0.0, 8.91, 6.84], [2.92, 8.91, 6.84], [4.37, 7.62, 7.48], [1.46, 10.2, 7.48], [4.37, 10.25, 7.5], [1.46, 7.57, 7.5], [4.37, 0.11, 9.16], [1.46, 5.83, 9.15], [4.37, 8.88, 9.22], [1.46, 8.94, 9.22], [2.9, 1.63, 10.06], [0.01, 1.63, 10.06], [2.92, 4.32, 10.06], [5.82, 4.31, 10.06], [2.94, 10.24, 10.05], [5.81, 10.24, 10.05], [2.89, 7.58, 10.04], [0.02, 7.58, 10.04], [1.46, 3.02, 10.83], [4.37, 2.92, 10.83], [1.46, 11.85, 10.99], [4.37, 5.97, 10.99], [5.83, 8.91, 11.76], [2.91, 8.91, 11.76], [1.46, 1.71, 12.48], [4.37, 4.23, 12.48], [1.46, 4.27, 12.49], [4.38, 1.67, 12.49], [4.37, 7.6, 12.58], [1.46, 10.22, 12.58], [4.37, 10.18, 12.6], [1.46, 7.64, 12.59], [0.0, 2.97, 13.32], [2.92, 2.97, 13.32], [4.37, 0.04, 14.09], [1.46, 5.9, 14.09], [4.37, 8.87, 14.26], [1.46, 8.95, 14.26], [2.89, 1.64, 15.02], [0.03, 1.64, 15.02], [2.94, 4.3, 15.02], [5.8, 4.3, 15.02], [2.94, 10.24, 15.1], [5.8, 10.24, 15.1], [2.89, 7.58, 15.1], [0.03, 7.58, 15.1], [1.46, 3.01, 15.86], [4.37, 2.93, 15.86], [1.46, 11.84, 16.03], [4.37, 5.98, 16.03], [0.0, 8.91, 16.8], [2.92, 8.91, 16.8], [1.46, 1.7, 17.52], [4.37, 4.24, 17.52], [1.46, 4.28, 17.55], [4.37, 1.66, 17.55], [4.37, 7.6, 17.62], [1.46, 10.22, 17.62], [4.37, 10.18, 17.65], [1.46, 7.64, 17.65], [0.0, 2.97, 18.37], [2.92, 2.97, 18.37], [4.37, 0.04, 19.14], [1.46, 5.9, 19.14], [4.37, 8.87, 19.3], [1.46, 8.95, 19.3], [2.89, 1.64, 20.07], [0.03, 1.64, 20.07], [2.94, 4.3, 20.07], [5.8, 4.3, 20.07], [2.94, 10.24, 20.15], [5.8, 10.24, 20.15], [2.89, 7.58, 20.15], [0.03, 7.58, 20.15], [1.46, 3.01, 20.91], [4.37, 2.93, 20.91], [1.46, 11.84, 21.07], [4.37, 5.98, 21.07], [0.0, 8.91, 21.85], [2.92, 8.91, 21.85], [1.46, 1.7, 22.56], [4.37, 4.24, 22.56], [1.46, 4.28, 22.6], [4.37, 1.66, 22.6], [4.37, 7.6, 22.67], [1.46, 10.22, 22.67], [4.37, 10.18, 22.7], [1.46, 7.64, 22.7], [0.0, 2.97, 23.42], [2.92, 2.97, 23.42], [4.37, 0.04, 24.19], [1.46, 5.9, 24.19], [4.37, 8.87, 24.35], [1.46, 8.95, 24.35], [2.89, 1.64, 25.12], [0.03, 1.64, 25.12], [2.94, 4.3, 25.12], [5.8, 4.3, 25.12], [2.94, 10.24, 25.2], [5.8, 10.24, 25.2], [2.89, 7.58, 25.2], [0.03, 7.58, 25.2], [1.46, 3.01, 25.96], [4.37, 2.93, 25.96], [1.46, 11.84, 26.12], [4.37, 5.98, 26.12], [0.0, 8.91, 26.89], [2.92, 8.91, 26.89], [1.46, 1.71, 27.6], [4.38, 4.24, 27.6], [1.46, 4.29, 27.64], [4.38, 1.67, 27.64], [4.37, 7.63, 27.72], [1.46, 10.19, 27.71], [4.37, 10.15, 27.75], [1.46, 7.67, 27.76], [0.01, 2.99, 28.45], [2.92, 2.99, 28.45], [4.37, 0.03, 29.25], [1.46, 5.93, 29.26], [4.37, 8.87, 29.42], [1.46, 8.96, 29.43], [2.9, 1.67, 30.14], [0.04, 1.66, 30.14], [2.94, 4.32, 30.17], [5.82, 4.32, 30.17], [2.92, 10.25, 30.13], [5.82, 10.26, 30.09], [2.92, 7.58, 30.17], [-0.0, 7.57, 30.15], [1.47, 3.0, 31.0], [4.38, 2.96, 30.95], [1.44, 11.7, 31.19], [4.38, 6.13, 31.24], [1.48, 1.65, 32.63], [4.38, 4.19, 32.66], [1.45, 4.14, 32.73], [4.42, 1.7, 32.55], [5.81, 2.89, 33.44], [2.97, 2.87, 33.48], [2.58, 4.66, 57.09], [0.73, 0.24, 56.98], [4.43, 3.14, 56.99], [2.58, 1.7, 55.43], [5.5, 4.66, 55.27], [4.12, 0.1, 53.66], [1.05, 3.29, 53.66], [5.5, 1.7, 52.24], [2.58, 10.6, 52.2], [3.92, 3.05, 50.78], [1.23, 0.34, 50.78], [5.5, 4.66, 49.13], [2.58, 1.69, 49.12], [1.24, 3.05, 47.46], [3.93, 0.33, 47.46], [2.58, 4.67, 46.04], [5.5, 1.7, 46.0], [1.01, 0.08, 44.58], [4.15, 3.31, 44.58], [2.58, 1.69, 42.93], [5.5, 4.66, 42.92], [4.15, 0.08, 41.26], [1.02, 3.3, 41.26], [5.5, 1.7, 39.84], [2.58, 10.6, 39.8], [4.05, 3.14, 38.43], [1.04, 0.13, 38.34], [4.8, 5.72, 36.35], [2.6, 1.59, 37.09], [1.45, 3.51, 35.82], [3.88, 0.55, 35.21], [4.62, 3.07, 35.83], [2.58, 10.6, 57.09], [0.73, 6.18, 56.98], [4.43, 9.08, 56.99], [2.58, 7.64, 55.43], [5.5, 10.6, 55.27], [4.12, 6.04, 53.66], [1.05, 9.23, 53.66], [5.5, 7.64, 52.24], [2.58, 4.66, 52.2], [3.92, 8.99, 50.78], [1.23, 6.28, 50.78], [5.5, 10.6, 49.13], [2.58, 7.63, 49.12], [1.24, 8.99, 47.46], [3.93, 6.27, 47.46], [2.58, 10.61, 46.04], [5.5, 7.63, 46.0], [1.01, 6.02, 44.58], [4.15, 9.25, 44.58], [2.58, 7.63, 42.93], [5.5, 10.6, 42.92], [4.15, 6.02, 41.26], [1.02, 9.24, 41.26], [5.5, 7.64, 39.84], [2.58, 4.66, 39.8], [4.04, 9.1, 38.33], [1.09, 6.19, 38.34], [6.22, 9.78, 36.36], [2.13, 8.1, 37.02], [0.87, 9.68, 33.5], [2.92, 7.06, 34.75], [4.65, 8.63, 34.12]], "largest_force_eV_per_A": 0.076}, "notes_on_the_results": {"known_limit": "Our DFT code often warns that a k-mesh, which is shifted off Γ, lacks the crystal's symmetry. For 107 bulk crystals with that warning, the HSE06 gaps were within 0.1 eV of VASP's. Its effect on the slabs is untested. ", "warnings": ["The slab of CaNb₂O₄ carries a field, by which its levels are put 0.48 eV higher at the interface than in its middle. The values are less sure for that.", "Alone, the slab of CaNb₂O₄ has states deep in its gap, as a face that isn't fully reconstructed does. Its bare levels, the dipole and the work may therefore be far from a real surface's, and so may the line-up where the crystals hardly bond.", "Cu₂HgSiTe₄'s bare levels, and so the dipole, are those of its partly filled plane, and may be far from a real surface's. So may the line-up, where the crystals hardly bond.", "The joined cell has rearranged, moving an atom of Cu in Cu₂HgSiTe₄ by 2.8 Å, and another search could end elsewhere.", "Alone, the slab of Cu₂HgSiTe₄ has rearranged, moving an atom of Cu by 2.5 Å. Its bare levels are that slab's, and the work is measured against it."]}, "run_times": ["structure search with the learned potential PET-MAD and D3 (204 atoms): 448 s on 16 vCPUs (AMD EPYC).", "r²SCAN+rVV10 potentials and edges of a bulk crystal in our DFT code, 2 runs (8 to 28 atoms): 10 to 12 s each on 16 vCPUs (AMD EPYC, Intel Xeon).", "HSE06 band edges of a bulk crystal in our DFT code (28 atoms): 9 s on 60 vCPUs (AMD EPYC).", "HSE06 band edges of a bulk crystal in our DFT code (8 atoms): 24 s on 16 vCPUs (AMD EPYC).", "r²SCAN+rVV10 relaxation of a slab in our DFT code, 6 runs (64 to 204 atoms): 479 to 3,928 s each on 16 vCPUs (AMD EPYC, Intel Xeon).", "r²SCAN+rVV10 single point of a slab in our DFT code, 5 runs (64 to 204 atoms): 39 to 682 s each on 16 vCPUs (AMD EPYC)."]}